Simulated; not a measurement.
{"formula": "AlHf4S8", "space_group": "F-43m", "property": "plasma frequency and Fermi velocity", "method": {"name": "r²SCAN", "program": "The DFT code and BoltzTraP2 26.3.1", "known_error": "In our tests on 28 metals, its plasma frequencies missed the measured ones by 13% in the median and were mostly too high, most of all in the magnets Fe and FeSn, at 1.7 and 2.6 times the measured."}, "notes": ["BoltzTraP2 interpolated the bands from 35 irreducible k-points. The sums over the Fermi surface are at 300 K, without spin–orbit coupling. The plasma frequency is Drude's, unscreened. All electrons are taken to have one mean free path λ, which isn't calculated. Correlations that make electrons heavier are left out."], "values": {"plasma_frequency_eV": 2.3, "rms_fermi_velocity_1e5_m_per_s": 3.88, "resistivity_times_mean_free_path_1e-16_ohm_m2": 38.2}, "structure": {"cell": {"a": 10.278}, "sites": [["Al", "4a", 0, 0, 0], ["Hf", "16e", 0.3865, 0.3865, 0.3865], ["S", "16e", 0.1284, 0.1284, 0.1284], ["S", "16e", 0.6286, 0.6286, 0.6286]], "relaxed_in": "r²SCAN", "starting_structure": "a guess, made by putting other elements into a structure that a learned potential had relaxed, and scaling its cell"}, "ground_state": {"method": "r²SCAN", "program": "dft", "energy_above_hull_meV_per_atom": 34, "magnetic_order": "none"}, "notes_on_the_results": {"notes": ["On their own k-mesh, these sums have 0.28 states per eV and atom at the Fermi level."]}, "run_times": {"this_property": ["r²SCAN single point with band energies, 2 runs (13 atoms, 6×6×6 k-mesh): 20 s (bands at 20 k-points) and 25 s (bands at 35 k-points) on 4 vCPUs (AMD EPYC).", "r²SCAN single point with band energies (13 atoms, 6×6×6 k-mesh, bands at 320 k-points): 38 s on 16 vCPUs (AMD EPYC).", "BoltzTraP2, band interpolation and Boltzmann transport, 2 runs (13 atoms, 4 bands): 3 s (20 irreducible k-points) and 3 s (35 irreducible k-points) on 4 vCPUs (AMD EPYC).", "Together these used 14 vCPU-minutes."]}}